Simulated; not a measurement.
{"property": "segregation of a dopant, solute or vacancy to a planar fault", "host": "GaN", "host_structure": "wurtzite", "fault": "prismatic stacking fault on (1 1 -2 0), with a shift of 1/2[1 -1 0 1]", "guest": "a vacancy of N, at a charge of +1", "series": ["Guests on sites of N at the prismatic stacking fault on (1 1 -2 0), with a shift of 1/2[1 -1 0 1] in wurtzite GaN"], "definition": "A segregation energy is that of the cell with the guest at a site, less that with it at the reference, 12.0 Å from the fault's middle. A negative one means that the fault binds the guest. The cell has a uniform background of opposite charge, and no free carriers. The record is for this charge alone, which needn't be the stable one.", "method": "r²SCAN, with plane waves and PAW, in a fixed periodic cell of 240 sites, in which the faults lie 24 Å apart and the guest 10.4 Å from its images. The learned potential PET-MAD, which knows no charge, relaxed 18 starts, with the guest or its neighbours pushed off each site. r²SCAN relaxed every atom, from each ideal site, shaken and without symmetry. The plane waves faded out smoothly about a cutoff of 510 eV, with Gaussian smearing of 0.01 eV, and energies are taken to zero width. The k-mesh was 2×2×1, shifted off Γ. The DFT code's search for lower electronic states ran on each final structure, and included magnetic ones. HSE06 and PBEsol repeated the main sites as single points on r²SCAN's structures, at 480 and 480 eV. The structures were scaled by 1.000 for PBEsol, which brings the pure host to that functional's own volume. There is no spin–orbit coupling, and no vibration or temperature. Neighbours are listed out to 2.37 Å, or to 1.22 times the nearest one's distance if that is more.", "known_errors": "No segregation energy has been checked against a measurement. Wider or longer cells moved ten guests' energies by 0.003 eV (3%) on average, and at most by 0.019. A search with about three times the starts, and harder shakes, changed one of 32 cases drawn at random by over 0.01 eV: an interstitial H, by 0.08. None of those guests had a lone pair.", "segregation_energy_on_the_site_nearest_the_fault's_middle_eV": {"r2SCAN": -0.486, "HSE06": -0.473, "PBEsol": -0.443}, "agreement": "The methods agree on the sign. They span 0.043, or 9% of their mean size.", "sites": [{"height_ang": -0.92, "segregation_energy_eV": {"r2SCAN": -0.486, "HSE06": -0.473, "PBEsol": -0.443}, "r2SCAN": {"without_the_guest": {"neighbours_ang": "1 Ga at 1.902, 1 Ga at 1.942, 1 Ga at 1.960, 1 Ga at 2.017", "bader_charge_e": -1.67}, "neighbours_ang": "1 Ga at 1.772, 1 Ga at 1.902, 1 Ga at 1.985, 1 Ga at 2.259", "gap_on_a_mesh_that_misses_the_band_edges_eV": 2.77}}, {"height_ang": -2.49, "segregation_energy_eV": {"r2SCAN": -0.102, "HSE06": -0.076, "PBEsol": -0.104}, "r2SCAN": {"without_the_guest": {"neighbours_ang": "1 Ga at 1.914, 1 Ga at 1.936, 2 Ga at 1.947", "bader_charge_e": -1.66}, "neighbours_ang": "1 Ga at 1.838, 1 Ga at 1.921, 1 Ga at 1.967, 1 Ga at 2.031", "gap_on_a_mesh_that_misses_the_band_edges_eV": 2.76}}, {"height_ang": -4.07, "segregation_energy_eV": {"r2SCAN": -0.019}, "r2SCAN": {"without_the_guest": {"neighbours_ang": "2 Ga at 1.944, 2 Ga at 1.953", "bader_charge_e": -1.67}, "neighbours_ang": "2 Ga at 1.938, 1 Ga at 1.968, 1 Ga at 2.026", "gap_on_a_mesh_that_misses_the_band_edges_eV": 2.87}}, {"height_ang": -5.66, "segregation_energy_eV": {"r2SCAN": 0.006}, "r2SCAN": {"without_the_guest": {"neighbours_ang": "3 Ga at 1.946, 1 Ga at 1.954", "bader_charge_e": -1.67}, "neighbours_ang": "1 Ga at 1.953, 2 Ga at 1.960, 1 Ga at 1.992", "gap_on_a_mesh_that_misses_the_band_edges_eV": 2.85}}, {"height_ang": -10.44, "segregation_energy_eV": {"r2SCAN": -0.001}, "r2SCAN": {"without_the_guest": {"neighbours_ang": "3 Ga at 1.946, 1 Ga at 1.953", "bader_charge_e": -1.67}, "neighbours_ang": "1 Ga at 1.952, 2 Ga at 1.960, 1 Ga at 1.989", "gap_on_a_mesh_that_misses_the_band_edges_eV": 2.8}}, {"height_ang": 12.03, "role": "the reference", "stands_at_eV": 0.0, "r2SCAN": {"without_the_guest": {"neighbours_ang": "3 Ga at 1.946, 1 Ga at 1.953", "bader_charge_e": -1.67}, "neighbours_ang": "1 Ga at 1.952, 2 Ga at 1.960, 1 Ga at 1.990", "gap_on_a_mesh_that_misses_the_band_edges_eV": 2.79}}], "clean_fault_r2SCAN": {"energy_mJ_per_m2": 1021, "expansion_along_the_normal_ang": 0.185, "volume_for_each_site_ang3": 11.47}, "perfect_crystal_r2SCAN": {"space_group": "P6_3mc (186)", "unstrained_cell_to_which_the_indices_refer": {"a_ang": 3.184, "b_ang": 3.184, "c_ang": 5.184, "alpha": 90.0, "beta": 90.0, "gamma": 120.0}, "bulk_modulus_at_fixed_shape_and_sites_GPa": 197, "unstrained_gap_eV": 2.37}, "structures_r2SCAN": {"about": "The atoms are those nearest the guest, in Å from it, with z along the fault's normal.", "cell_ang": [[10.369, 0.0, 0.0], [0.0, 11.029, 0.0], [-2.592, 0.0, 24.063]], "at_a_height_of_-0.92_ang": ["Ga -0.589 0.813 -1.461", "Ga 1.902 -0.004 -0.019", "Ga -0.679 -0.048 1.864", "Ga -0.744 -2.133 0.038", "N -0.012 -1.901 1.787", "N -0.005 2.666 -1.534", "N -2.552 0.831 -1.535", "N -0.013 -0.068 -3.109", "N 2.578 0.864 -1.574", "N 2.556 0.024 1.828", "N -2.597 0.003 1.829", "N 2.547 -1.911 -0.019", "N -0.021 -2.820 -1.554", "Ga -3.261 -0.046 -0.006", "Ga 1.955 -1.889 1.835", "N -2.628 -1.983 0.010", "N -0.019 0.860 3.395"], "at_the_reference": ["Ga -0.649 -1.841 0.000", "Ga -0.650 0.925 1.601", "Ga -0.650 0.925 -1.601", "Ga 1.990 0.001 0.000", "N 2.568 0.918 1.587", "N 2.568 0.918 -1.587", "N 2.568 -1.832 0.000", "N -0.003 -2.736 1.583", "N -0.002 -0.002 3.161", "N -0.002 -0.002 -3.161", "N -0.003 -2.736 -1.583", "N -2.587 -1.824 0.000", "N -0.004 2.744 1.576", "N -0.004 2.744 -1.576", "N -2.588 0.915 1.580", "N -2.588 0.915 -1.580", "Ga -3.251 0.002 0.000"]}, "run_times": ["r²SCAN relaxation of the perfect crystal, in the DFT code (4 atoms): 12 s on 8 vCPUs (AMD EPYC).", "a search of a boundary's structures on the learned potential PET-MAD (60 atoms): 46 s on 16 vCPUs (AMD EPYC).", "r²SCAN relaxation of a fault, with single points of it and of the perfect crystal, in the DFT code (60 atoms): 368 s on 16 vCPUs (AMD EPYC).", "a search of a guest's sites and forms on the learned potential PET-MAD (240 atoms): 86 s on 16 vCPUs (Intel Xeon).", "r²SCAN runs of the wide cell without a guest, in the DFT code, 2 runs (240 atoms): 49 to 142 s each on 16 vCPUs (AMD EPYC, Intel Xeon).", "r²SCAN relaxation and single point of a guest at one site, in the DFT code, 6 runs (239 atoms): 355 to 1,565 s each on 16 vCPUs (AMD EPYC, Intel Xeon, Intel Xeon 6975P-C, Intel Xeon Platinum 8259CL, Intel Xeon Platinum 8488C).", "HSE06 single points on r²SCAN's structures, in the DFT code (239 atoms): 4,034 s on 32 vCPUs (AMD EPYC 9755).", "PBEsol search for the perfect crystal's volume, in the DFT code (4 atoms): 4 s on 8 vCPUs (AMD EPYC).", "PBEsol single points on r²SCAN's structures, in the DFT code, 3 runs (239 atoms): 298 to 628 s each on 16 vCPUs (AMD EPYC 9755, Intel Xeon, Intel Xeon 6975P-C)."]}